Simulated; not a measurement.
{"formula": "Ni5AlTe2", "space_group": "I4/mmm", "property": "magnetic ground state among collinear orders", "method": {"name": "r²SCAN+rVV10", "program": "dft", "known_error": "On metals of V to Ni other than oxides and halides in our tests, it told rightly whether a magnet has a net moment or is an antiferromagnet in 82 of 96, made strong magnets' net moments 14% too large on average, and gave moments to 13 of 22 that have no magnetic order. Its competing phases and elements may have used one too. Put on one zero, their energies agreed within 0.13 meV per atom in nine of ten, but about one magnetic run in fifty ended in another state."}, "notes": ["The moments are spins alone, and a site's is that within a sphere whose radius is about 0.4 of its atom's shortest bond.", "A label such as Ni2 counts that element's sites, in the structure's order.", "The values with spin–orbit coupling rest on a further run, with no atom moved and the spins started along c. All the others leave it out.", "Plain r²SCAN's moments in the antiferromagnetic metals that we tested were about right where the measured ones are large, but 1 to 2 μB too high where those are about 2 μB or less. Plain r²SCAN also gives moments, small or large, to many metals that have no magnetic order."], "caution": "Some of these results are doubtful; see the notes after them.", "values": {"magnetic_order": "antiferromagnetic", "kind_of_order_is_decided_in_this_method": false, "net_moment_μB_per_formula_unit": 0.0, "site_moments_μB": {"Ni2": [0.2, -0.2]}, "with_spin_orbit": {"sizes_of_spin_moments_μB": {"Ni": {"from": 0.0, "to": 0.19}}}, "without_it_on_the_same_k_points": {"sizes_of_spin_moments_μB": {"Ni": {"from": 0.0, "to": 0.21}}}, "list_of_orders": [{"order": "the ground state's order (spins opposed in all of the Ni2–Ni2 pairs at 3.39 Å and all at 6.47 Å)", "energy_meV_per_magnetic_atom": -1.0}, {"order": "spins opposed in all of the Ni2–Ni2 pairs at 3.39 Å and none at 6.47 Å", "energy_meV_per_magnetic_atom": -0.9}, {"order": "no moments", "energy_meV_per_magnetic_atom": 0}]}, "structure": {"cell": {"a": 3.625, "c": 19.541}, "sites": [["Ni", "2a", 0, 0, 0], ["Ni", "8g", 0, 0.5, 0.0859], ["Al", "2b", 0, 0, 0.5], ["Te", "4e", 0, 0, 0.1725]], "relaxed_in": "r²SCAN+rVV10", "starting_structure": "a guess, made by putting other elements into another crystal's structure, and relaxing or resizing it with learned potentials"}, "ground_state": {"method": "r²SCAN+rVV10", "program": "dft", "energy_above_hull_meV_per_atom": 0}, "notes_on_the_results": {"notes": ["By their coarse meshes of k-points, the list's energies can be several meV off.", "The magnetic order is undecided, since the lowest states are too close to rank with confidence. The values are for one of them. Spins are parallel out to 2.56 Å, and opposed in all of the Ni2–Ni2 pairs at 3.36 Å and in none at 3.63 Å. The spins form alternating (001) layers, 3.4 to 6.4 Å apart. Only some starts reach its moments, and DFT often gives such a metal moments that the real one lacks, so this one's may not be real.", "This is the lowest state found from 15 collinear starts. The list's distances and energies, per magnetic atom, are from rougher runs with fewer k-points, on the structure relaxed from parallel spins. With the two compared states relaxed and with the full k-points, this state lies 1.3 meV per magnetic atom below the state without moments. The atoms that count as magnetic here are 4/5 of the Ni."]}}